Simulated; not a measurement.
{"formula": "TaVGe", "space_group": "P-62m", "property": "orbital make-up of the electronic states", "method": {"name": "r²SCAN, with Löwdin's projections of the states", "program": "our DFT code", "known_error": "In our tests on 61 crystals, our DFT code and VASP agreed within 0.05 eV on a centre and 1 point on a share nine times in ten, but another choice of orbitals often changes a share by 10 to 60% of itself, and typically moves a centre by 0.1 eV, or by 0.3 for an early metal's d and 0.7 for a metal's p."}, "notes": ["Our DFT code projects the states on free atoms' orbitals, made orthogonal by Löwdin's method, and our own script averages over energy, so counts and shares are approximate.", "A shell's centre is the mean energy of the middle 80% of its filled states, over all its element's atoms, and its marks are the means around their 10% and 90% points. Its count includes its share of the bonds, so a formally empty shell has one too.", "Energies are from the Fermi level, and states are counted down to −17 eV. A shell may have gaps between its marks, so its centre is a mean and needn't be a level. Weight in a distant band can pull a mark far out, and the centre too.", "Densities of states are of both spins, and are converged to about 5%, except beside narrow peaks and in dips. Those at the Fermi level are averaged over about 0.1 eV, so beside a steep edge they take in its tail.", "The rest of the states lies in shells that aren't named, such as most elements' outer s, or in no orbital, as between the atoms. Most metals' empty p shells aren't projected on, so their neighbours' counts and shares take in part of that weight.", "These states are calculated without spin–orbit coupling, which would split Ta 5d.", "The remaining notes are on the crystal's structure and ground state.", "r²SCAN can give a metal moments that are too large, or that the real one lacks, and can choose the wrong order."], "caution": "The crystal's structure or ground state is in some doubt; see the notes after the results.", "structure": {"cell": {"a": 6.79, "c": 3.461}, "sites": [["Ta", "3f", 0.4076, 0, 0], ["V", "3g", 0.7439, 0, 0.5], ["Ge", "1a", 0, 0, 0], ["Ge", "2d", "1/3", "2/3", 0.5]], "relaxed_in": "r²SCAN", "starting_structure": "a guess, made by putting other elements into another crystal's structure, and relaxing or resizing it with learned potentials"}, "values": {"filled_shells": {"Ta 5d": {"electrons_per_atom": 4.1, "centre_eV": -2.68, "lower_mark_eV": -6.4, "upper_mark_eV": -0.9}, "V 3d": {"electrons_per_atom": 4.0, "centre_eV": -1.88, "lower_mark_eV": -4.5, "upper_mark_eV": -0.6}, "Ge 4s": {"electrons_per_atom": 1.3, "centre_eV": -10.07, "lower_mark_eV": -11.1, "upper_mark_eV": -7.1}, "Ge 4p": {"electrons_per_atom": 3.1, "centre_eV": -4.06, "lower_mark_eV": -6.1, "upper_mark_eV": -2.2}}, "states_at_the_fermi_level_per_eV_per_atom": 0.2, "mean_states_per_eV_per_atom_in_ranges_from_the_fermi_level": {"−1.5 to 0 eV": 0.62, "−0.3 to 0 eV": 0.25, "0 to 0.3 eV": 0.26, "0 to 1.5 eV": 0.73}, "shares_at_the_fermi_level_percent": {"V 3d": 48, "Ta 5d": 36, "Ge 4p": 10, "Ge 4s": 1, "the rest": 5}, "states_at_the_fermi_level_per_eV_per_atom_of_its_element": {"Ta 5d": 0.22, "V 3d": 0.29, "Ge 4s": 0.005, "Ge 4p": 0.061}}, "ground_state": {"method": "r²SCAN", "program": "our DFT code", "energy_above_hull_meV_per_atom": 43, "magnetic_order": "ferromagnetic"}, "notes_on_the_results": {"notes": ["Within 1.5 eV of the Fermi level the density of states, per eV and atom and averaged over about 0.1 eV, is highest (1.07) at +0.95 eV. Within 1.5 eV of the Fermi level it is lowest (0.20) at +0.05 eV.", "The remaining notes are on the crystal's structure and ground state.", "The crystal lies 43 meV per atom above another structure of this formula, one built by analogy with a form of TaFeGe, in space group Pnma."]}, "run_times": {"this_property": ["Our DFT code, r²SCAN single point with density of states (9 atoms, 360 k-points, 2,299-point k-mesh for the density of states, spin-polarised): 87 s on 16 vCPUs (Intel Xeon)."]}}